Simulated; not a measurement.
{"formula": "Fr2KBr3", "space_group": "P-3m1", "property": "orbital make-up of the electronic states", "method": {"name": "r²SCAN+rVV10, with Löwdin's projections of the states", "program": "our DFT code", "known_error": "In our tests on 61 crystals, our DFT code and VASP agreed within 0.05 eV on a centre and 1 point on a share nine times in ten, but another choice of orbitals often changes a share by 10 to 60% of itself, and typically moves a centre by 0.1 eV, or by 0.3 for an early metal's d and 0.7 for a metal's p."}, "notes": ["Our DFT code projects the states on free atoms' orbitals, made orthogonal by Löwdin's method, and our own script averages over energy, so counts and shares are approximate.", "A shell's centre is the mean energy of the middle 80% of its filled states, over all its element's atoms, and its marks are the means around their 10% and 90% points. Its count includes its share of the bonds, so a formally empty shell has one too.", "Energies are from the valence-band top, and states are counted down to −17 eV. A shell may have gaps between its marks, so its centre is a mean and needn't be a level. Weight in a distant band can pull a mark far out, and the centre too.", "The shares of the highest filled and the lowest empty state are means over any states that are degenerate with them. Those within 0.3 eV can differ, since a flatter band nearby can outweigh that state.", "These states are calculated without spin–orbit coupling, which would split Br 4p.", "The remaining notes are on the crystal's structure and ground state.", "Nearly all the compounds of Fr from which the hull is built are copies of like elements' compounds, so a missing competing phase is likelier than usual.", "The gap of a halide in r²SCAN+rVV10 is typically 25 to 35% too narrow, by our tests.", "With spin–orbit coupling a gap in r²SCAN+rVV10 is usually too narrow, so it needn't be nearer the real one than the gap without."], "caution": "Some of these results are doubtful; see the notes after them.", "structure": {"cell": {"a": 4.946, "c": 12.576}, "sites": [["Fr", "2d", "1/3", "2/3", 0.3188], ["K", "1a", 0, 0, 0], ["Br", "1b", 0, 0, 0.5], ["Br", "2d", "1/3", "2/3", 0.8629]], "relaxed_in": "r²SCAN+rVV10", "starting_structure": "a guess, made by putting other elements into another crystal's structure, with its cell estimated from like compounds, by learned potentials and a fit to DFT's volumes"}, "values": {"filled_shells": {"K 3p": {"electrons_per_atom": 6.0, "centre_eV": -11.5, "lower_mark_eV": -11.7, "upper_mark_eV": -11.4}, "Br 4p": {"electrons_per_atom": 5.8, "centre_eV": -0.37, "lower_mark_eV": -0.8, "upper_mark_eV": -0.1}}, "shares_within_0.3_eV_of_the_valence_band_top_percent": {"Br 4p": 96, "the rest": 4}, "shares_within_0.3_eV_of_the_conduction_band_bottom_percent": {"Br 4p": 2, "the rest": 98}, "shares_of_the_highest_filled_state_percent": {"Br 4p": 96, "the rest": 4}, "shares_of_the_lowest_empty_state_percent": {"Br 4p": 1, "the rest": 99}}, "ground_state": {"method": "r²SCAN+rVV10", "program": "our DFT code", "energy_above_hull_meV_per_atom": 49, "magnetic_order": "none"}, "notes_on_the_results": {"notes": ["The highest energy at which K 3p holds most of the states is −11.36 eV, and the next band begins 5.65 eV above that.", "The rest of the states lies in shells that aren't named, such as most elements' outer s, or in no orbital, as between the atoms. At the conduction-band bottom it is so large that the named shells are a poor description. Most metals' empty p shells aren't projected on, so their neighbours' counts and shares take in part of that weight."]}, "run_times": {"this_property": ["Our DFT code, r²SCAN+rVV10 single point with density of states (6 atoms, 108 k-points, 845-point k-mesh for the density of states): 15 s on 16 vCPUs (Intel Xeon)."]}}